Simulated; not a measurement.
{"formula": "Ta3P6TeO24", "space_group": "R3", "property": "effective masses", "method": {"name": "r²SCAN without spin–orbit coupling or phonons, as the bare bands' conductivity masses, averaged over each edge's carriers at 300 K", "program": "The DFT code and BoltzTraP2 26.3.1", "known_error": "We have no test on magnets or on bands as narrow as its electrons' and holes', whose masses depend strongly on the functional, and whose real carriers often hop as small polarons."}, "notes": ["A carrier's mass is the harmonic mean over directions.", "The distance to the next band is the least at one k-point, among the states within 0.1 eV of the edge.", "A density-of-states mass is that of one band with both spins which would hold as many carriers.", "Spin–orbit coupling on its heavy atoms can change the masses markedly.", "The moments are held in their order, which a real crystal may have lost at 300 K. Another order, even of nearly the same energy, can halve or double a heavy mass.", "Coordinates of k are in the reciprocal axes of the conventional cell.", "The remaining notes are on the crystal's structure and ground state.", "The magnetic orders were compared without spin–orbit coupling, which is strong on Ta, and can change which is lowest.", "r²SCAN can choose the wrong magnetic order, or give one to a crystal that really has none."], "caution": "Some of these results are doubtful; see the notes after them.", "structure": {"cell": {"a": 8.737, "c": 22.33}, "sites": [["Ta", "3a", 0, 0, 0], ["Ta", "3a", 0, 0, 0.2149], ["Ta", "3a", 0, 0, 0.4973], ["P", "9b", -0.0028, 0.7161, 0.6065], ["P", "9b", 0.0158, 0.2831, 0.1053], ["Te", "3a", 0, 0, 0.7129], ["O", "9b", 0.0199, 0.1893, 0.163], ["O", "9b", 0.0134, 0.8234, 0.5499], ["O", "9b", 0.0723, 0.2157, 0.0514], ["O", "9b", 0.0759, 0.2419, 0.7649], ["O", "9b", 0.1459, 0.6701, 0.9298], ["O", "9b", 0.156, 0.4799, 0.114], ["O", "9b", 0.1863, 0.7382, 0.3249], ["O", "9b", 0.1747, 0.7301, 0.6192]], "relaxed_in": "r²SCAN", "starting_structure": "a guess, made by putting other elements into another crystal's structure, and relaxing or resizing it with learned potentials"}, "values": {"electron_mass_mₑ": 4.9, "electron_masses_by_direction_mₑ": {"in the ab plane": 4.6, "along c": 5.5}, "electron_density_of_states_mass_mₑ": 5.4, "effective_density_of_conduction_states_at_300_K_per_cm3": 3.2e+20, "conduction_bottom_at": "near k = (0.33, −0.17, 0.17)", "distance_to_the_next_conduction_band_of_its_spin_eV": 0.03, "distance_to_the_conduction_bottom_of_the_other_spin_eV": 0.1, "hole_mass_mₑ": 11, "hole_masses_by_direction_mₑ": {"in the ab plane": 14, "along c": 7.3}, "hole_density_of_states_mass_mₑ": 8.2, "effective_density_of_valence_states_at_300_K_per_cm3": 5.9e+20, "valence_top_at": "near k = (0.33, −0.17, 0.17)", "distance_to_the_next_valence_band_of_its_spin_eV": "over 3", "distance_to_the_valence_top_of_the_other_spin_eV": "over 3"}, "ground_state": {"method": "r²SCAN", "program": "dft", "energy_above_hull_meV_per_atom": 23, "magnetic_order": "ferromagnetic"}, "notes_on_the_results": {"notes": ["Holes, whose edge lies at a point near k = (0.33, −0.17, 0.17): 13.7 mₑ in the ab plane and 7.34 along c, with a harmonic mean of 10.6. Their density-of-states mass, that of one band with both spins which would hold as many carriers as all their valleys do, is 8.24 mₑ. At the edge's own wavevector, the next band of its spin lies 3.47 eV lower. Among the states within 0.1 eV of the edge, that vertical distance falls to about 3.34 eV. The other spin's edge lies about 3.43 eV lower.", "The gap of these bands, 0.22 eV, is well under HSE06's, 0.94, but HSE06 can overstate the gaps of such compounds, so either may be the nearer.", "The real crystal may be a metal, without these band edges.", "The remaining notes are on the crystal's structure and ground state.", "Without a U, the gap in r²SCAN of a compound with moments on an open d shell can be several times too narrow."]}, "run_times": {"this_property": ["r²SCAN single point with band energies, 5 runs (34 atoms, 98 k-points, spin-polarised): from 32 s (bands at 2 k-points) to 5.8 min (bands at 320 k-points) on 16 vCPUs (AMD EPYC), summing to 15 min.", "BoltzTraP2, band interpolation and Boltzmann transport (34 atoms, 13 bands, 172 irreducible k-points): 5 s on 4 vCPUs (AMD EPYC).", "Together these used 4.0 vCPU-hours."]}}